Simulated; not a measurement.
{"subject": "Diffusion of O along the Σ11 (113)[1-10] symmetric tilt boundary of Mo (bcc)", "series": ["Solutes and the host's own atoms diffusing along the Σ11 (113)[1-10] symmetric tilt boundary of Mo (bcc), in which the moving element changes", "Diffusion of O along grain boundaries of Mo (bcc), in which the boundary changes", "Diffusion of O along the Σ11 (113)[1-10] symmetric tilt boundary of metals, in which the host changes"], "method": "Plane-wave PAW r²SCAN, at a cutoff of 540 eV, with no spin–orbit coupling, zero-point energy, tunnelling or entropy. The periodic cell has 168 sites and one defect, 10.0 Å from its images. Its size is fixed, as are the atoms at its second boundary, 13.6 Å away. The perfect crystal's cell has 128 sites, and meshes that are about as dense. A learned potential proposed the defect's forms and the hops between them, some of several atoms at once, within about 4.5 Å of the boundary. An optimiser of ours then relaxed on r²SCAN's forces the forms that might be lowest, and the forms and saddles of the lowest routes, aiming at 0.03 eV/Å, on 4 k-points and with a Gaussian smearing of 0.25 eV. Those runs had no spin. Hops in which atoms pass from site to site in a ring round the cell were left out. Each relaxed hop was traced from end to end, in steps that move no atom by more than about 1 Å, so a short one may have no points but its ends and its top. No frequencies were calculated. Each energy is a single point on 22 k-points, with a search for lower electronic states, extrapolated from a smearing of 0.15 eV. There the program solves a few k-points and interpolates to the rest, and the search's trials take a coarser mesh. The other methods are such single points on r²SCAN's deciding structures, on 22 k-points, scaled to their own volume of Mo: PBEsol (510 eV, lengths × 0.9932) and RPBE (510 eV, lengths × 1.008). Lengths, charges and moments are r²SCAN's. A route is a chain of hops that carries O on without end, at least partly along the named direction, and its migration barrier is its highest point over that defect's lowest form. Each activation energy counts from the lowest state in its own cell, so where the boundary binds the mover it can have a higher one than the crystal and still carry more. An activation energy adds the cost of forming that defect from the lowest state of O in the same cell, with the host's atoms taken from or given to the perfect crystal. O was made to travel only as an interstitial.", "known_errors": "In random cases without a gap, a second search, twice as hard and on another potential, changed the easiest direction's value by 0.03 eV on average (2% of the mean value), and by over 0.1 eV in 4 of 32, and the other direction's by 0.02 eV on average (1% of the mean value), and by over 0.1 eV in 3 of 32. In tests, mostly of metals' grain boundaries, a new search in a cell of about twice the area changed the easiest direction's value by 0.15 eV on average (8% of the mean value), and by over 0.1 eV in 7 of 12, and the other direction's by 0.13 eV on average (6% of the mean value), and by over 0.1 eV in 3 of 11. One ordered boundary or interface at 0 K isn't a real one, which is more disordered and has many routes.", "lab_check": "This sort missed its lab check, of activation energies in metals. Differences between guests in one metal were off by 0.41 eV, or 148% of their measured size. Differences between metals' self-diffusion were off by 0.50 eV, or 54% of their measured size. Most guests' measurements are of the triple product, which includes segregation, and were compared with the route's top over the guest in the perfect crystal. The median of three of our higher-energy boundaries stood for a polycrystal. Each was taken in its easiest direction, though a real polycrystal needs the harder ones too.", "clean_boundary": {"method": "r²SCAN", "crystal": "bcc", "sigma": 11, "disorientation_deg": 50.48, "energy_J_m2": 2.032, "excess_volume_A": 0.28, "work_of_separation_J_m2": 4.6, "roomiest_hole_radius_A": 2.22, "roomiest_hole_radius_in_the_bulk_A": 1.76, "repeat_in_coincidence_cells": 1, "found_by": "A search of 5,109 trials on interatomic potentials, ranked by the learned PET-MAD, varied the grains' slide, the boundary's number of atoms and its repeat, at the crystal's composition. r²SCAN relaxed the lowest candidates, and this is the lowest of those that ended soundly, or the simplest that ties with it."}, "doubts": ["Some of these results are doubtful; see the notes after them."], "in_the_perfect_crystal": [{"defect": "O on a site", "searched": {"PET-MAD": {"starts": 5, "forms": 1}, "r²SCAN": {"forms": 1}}, "forms": [{"form": "A", "O": {"neighbours_A": {"Mo": [2.03, 2.18, 2.19, 2.19, 2.19]}, "next_atom_beyond_those_A": 3.43, "Voronoi_volume_A3": 13.4, "from_the_nearest_Mo_site_A": 1.3, "Bader_charge_e": -1.2}, "over_the_lowest_form_eV": {"r²SCAN": 0.0}}], "lowest_form_over_the_lowest_state_of_O_here_eV": {"r²SCAN": 0.33, "PBEsol": 0.28, "RPBE": 0.25}}, {"defect": "O as an interstitial", "searched": {"PET-MAD": {"starts": 22, "forms": 2, "paths": 24}, "r²SCAN": {"forms": 1, "paths": 1, "further_tops_looked_at": 3}}, "forms": [{"form": "A", "O": {"neighbours_A": {"Mo": [1.93, 1.93, 2.19, 2.22, 2.27, 2.31]}, "next_atom_beyond_those_A": 3.49, "Voronoi_volume_A3": 9.8, "Bader_charge_e": -1.29}, "over_the_lowest_form_eV": {"r²SCAN": 0.02}}], "lowest_form_over_the_lowest_state_of_O_here_eV": {"r²SCAN": 0.0, "PBEsol": 0.0, "RPBE": 0.0}, "main_hops": [{"hop": 1, "between_forms": ["A", "A"], "atoms_that_move_A": [["O", 1.63]], "O_at_the_top": {"neighbours_A": {"Mo": [1.95, 1.96, 1.97, 1.97]}, "next_atom_beyond_those_A": 2.86, "Voronoi_volume_A3": 10.2, "Bader_charge_e": -1.24}, "top_over_its_two_ends_eV": {"r²SCAN": [-0.02, -0.02]}, "top_over_the_lowest_form_eV": {"r²SCAN": 0.0}}], "lowest_route_in_any_direction": {"hops_in_a_repeat": 2, "repeat_A": 3.15, "highest_hop": 1, "migration_barrier_eV": {"r²SCAN": 0.02, "PBEsol": 0.07, "RPBE": 0.1}}}], "at_the_boundary": [{"defect": "O on a site", "searched": {"PET-MAD": {"starts": 34, "forms": 19}, "r²SCAN": {"forms": 1}}, "forms": [{"form": "A", "O": {"height_A": 0.17, "neighbours_A": {"Mo": [2.03, 2.16, 2.17, 2.18, 2.18]}, "next_atom_beyond_those_A": 3.44, "Voronoi_volume_A3": 12.7, "from_the_nearest_Mo_site_A": 1.19, "Bader_charge_e": -1.23}, "over_the_lowest_form_eV": {"r²SCAN": 0.0}}], "lowest_form_over_the_lowest_state_of_O_here_eV": {"r²SCAN": 0.64, "PBEsol": 0.6, "RPBE": 0.59}}, {"defect": "O as an interstitial", "searched": {"PET-MAD": {"starts": 134, "forms": 73, "paths": 1134}, "r²SCAN": {"forms": 37, "paths": 44, "further_tops_looked_at": 64}}, "forms": [{"form": "A", "O": {"height_A": 1.27, "neighbours_A": {"Mo": [2.06, 2.07, 2.09, 2.23, 2.25]}, "next_atom_beyond_those_A": 3.2, "Voronoi_volume_A3": 12.3, "Bader_charge_e": -1.24}, "host_atoms_well_off_their_sites": 1, "over_the_lowest_form_eV": {"r²SCAN": 0.0}}, {"form": "B", "O": {"height_A": 0.92, "neighbours_A": {"Mo": [2.05, 2.07, 2.08, 2.23, 2.28]}, "next_atom_beyond_those_A": 3.23, "Voronoi_volume_A3": 12.3, "Bader_charge_e": -1.24}, "over_the_lowest_form_eV": {"r²SCAN": 0.02}}, {"form": "C", "O": {"height_A": 0.91, "neighbours_A": {"Mo": [2.05, 2.07, 2.08, 2.24, 2.28]}, "next_atom_beyond_those_A": 3.23, "Voronoi_volume_A3": 12.3, "Bader_charge_e": -1.24}, "over_the_lowest_form_eV": {"r²SCAN": 0.02}}, {"form": "D", "O": {"height_A": 0.17, "neighbours_A": {"Mo": [2.13, 2.23, 2.24, 2.27, 2.29, 2.39, 2.47]}, "next_atom_beyond_those_A": 3.49, "Voronoi_volume_A3": 10.8, "Bader_charge_e": -1.26}, "over_the_lowest_form_eV": {"r²SCAN": 0.11}}, {"form": "E", "O": {"height_A": 0.33, "neighbours_A": {"Mo": [2.0, 2.02, 2.02, 2.07]}, "next_atom_beyond_those_A": 2.93, "Voronoi_volume_A3": 12.1, "Bader_charge_e": -1.23}, "over_the_lowest_form_eV": {"r²SCAN": 0.11}}, {"form": "F", "O": {"height_A": 1.83, "neighbours_A": {"Mo": [2.1, 2.11, 2.12, 2.14, 2.2, 2.65]}, "next_atom_beyond_those_A": 3.35, "Voronoi_volume_A3": 11.2, "Bader_charge_e": -1.26}, "host_atoms_well_off_their_sites": 1, "over_the_lowest_form_eV": {"r²SCAN": 0.88}}, {"form": "G", "O": {"height_A": 3.36, "neighbours_A": {"Mo": [2.04, 2.07, 2.07, 2.15, 2.22]}, "next_atom_beyond_those_A": 2.78, "Voronoi_volume_A3": 11.0, "Bader_charge_e": -1.25}, "host_atoms_well_off_their_sites": 1, "over_the_lowest_form_eV": {"r²SCAN": 1.34}}, {"form": "H", "O": {"height_A": 1.68, "neighbours_A": {"Mo": [1.97, 1.99, 2.07, 2.08, 2.11]}, "next_atom_beyond_those_A": 3.27, "Voronoi_volume_A3": 10.7, "Bader_charge_e": -1.25}, "over_the_lowest_form_eV": {"r²SCAN": 1.42}}, {"form": "I", "O": {"height_A": 2.69, "neighbours_A": {"Mo": [1.94, 1.97, 2.02, 2.15, 2.2]}, "next_atom_beyond_those_A": 2.72, "Voronoi_volume_A3": 9.9, "Bader_charge_e": -1.27}, "over_the_lowest_form_eV": {"r²SCAN": 2.07}}, {"form": "J", "O": {"height_A": 4.31, "neighbours_A": {"Mo": [1.95, 1.95, 2.11, 2.2, 2.23, 2.44]}, "next_atom_beyond_those_A": 3.37, "Voronoi_volume_A3": 9.8, "Bader_charge_e": -1.28}, "over_the_lowest_form_eV": {"r²SCAN": 2.16}}], "lowest_form_over_the_lowest_state_of_O_here_eV": {"r²SCAN": 0.0, "PBEsol": 0.0, "RPBE": 0.0}, "main_hops": [{"hop": 1, "between_forms": ["B", "B"], "atoms_that_move_A": [["O", 1.63]], "O_at_the_top": {"height_A": 0.83, "neighbours_A": {"Mo": [2.02, 2.06, 2.07, 2.22, 2.52]}, "next_atom_beyond_those_A": 3.08, "Voronoi_volume_A3": 12.4, "Bader_charge_e": -1.24}, "top_over_its_two_ends_eV": {"r²SCAN": [0.28, 0.28]}, "top_over_the_lowest_form_eV": {"r²SCAN": 0.3}}, {"hop": 2, "between_forms": ["C", "B"], "atoms_that_move_A": [["O", 1.63]], "O_at_the_top": {"height_A": 0.83, "neighbours_A": {"Mo": [2.02, 2.06, 2.07, 2.22, 2.52]}, "next_atom_beyond_those_A": 3.08, "Voronoi_volume_A3": 12.4, "Bader_charge_e": -1.24}, "top_over_its_two_ends_eV": {"r²SCAN": [0.28, 0.28]}, "top_over_the_lowest_form_eV": {"r²SCAN": 0.3}}, {"hop": 3, "between_forms": ["C", "D"], "atoms_that_move_A": [["O", 1.93]], "O_at_the_top": {"height_A": 0.59, "neighbours_A": {"Mo": [1.99, 2.01, 2.1, 2.21]}, "next_atom_beyond_those_A": 2.83, "Voronoi_volume_A3": 12.6, "Bader_charge_e": -1.21}, "top_over_its_two_ends_eV": {"r²SCAN": [0.64, 0.56]}, "top_over_the_lowest_form_eV": {"r²SCAN": 0.66}}, {"hop": 4, "between_forms": ["F", "G"], "atoms_that_move_A": [["O", 1.75], ["Mo", 0.92], ["Mo", 0.81]], "O_at_the_top": {"height_A": 2.44, "neighbours_A": {"Mo": [1.98, 2.0, 2.02, 2.04]}, "next_atom_beyond_those_A": 2.78, "Voronoi_volume_A3": 10.9, "Bader_charge_e": -1.23}, "top_over_its_two_ends_eV": {"r²SCAN": [1.12, 0.66]}, "top_over_the_lowest_form_eV": {"r²SCAN": 2.0}}, {"hop": 5, "between_forms": ["H", "I"], "atoms_that_move_A": [["O", 1.04]], "O_at_the_top": {"height_A": 2.69, "neighbours_A": {"Mo": [1.94, 1.97, 2.02, 2.15, 2.2]}, "next_atom_beyond_those_A": 2.72, "Voronoi_volume_A3": 9.9, "Bader_charge_e": -1.27}, "top": "Its higher end, as no barrier was found between the two.", "top_over_its_two_ends_eV": {"r²SCAN": [0.65, 0.0]}, "top_over_the_lowest_form_eV": {"r²SCAN": 2.07}}, {"hop": 6, "between_forms": ["I", "J"], "atoms_that_move_A": [["O", 1.98]], "O_at_the_top": {"height_A": 3.69, "neighbours_A": {"Mo": [1.95, 1.96, 2.0, 2.04]}, "next_atom_beyond_those_A": 2.67, "Voronoi_volume_A3": 10.1, "Bader_charge_e": -1.25}, "top_over_its_two_ends_eV": {"r²SCAN": [0.32, 0.23]}, "top_over_the_lowest_form_eV": {"r²SCAN": 2.39}}, {"hop": 7, "between_forms": ["J", "G"], "atoms_that_move_A": [["O", 2.93]], "O_at_the_top": {"height_A": 3.88, "neighbours_A": {"Mo": [1.93, 1.94, 2.0, 2.02]}, "next_atom_beyond_those_A": 2.7, "Voronoi_volume_A3": 10.2, "Bader_charge_e": -1.25}, "top_over_its_two_ends_eV": {"r²SCAN": [0.38, 1.2]}, "top_over_the_lowest_form_eV": {"r²SCAN": 2.54}}], "lowest_route_along_[1-10]": {"hops_in_a_repeat": 5, "repeat_A": {"[1-10]": 4.46, "[33-2]": 0.0}, "highest_hop": 3, "migration_barrier_eV": {"r²SCAN": 0.66, "PBEsol": 0.65, "RPBE": 0.57}}, "lowest_route_along_[33-2]": {"hops_in_a_repeat": 8, "repeat_A": {"[1-10]": 2.23, "[33-2]": 7.39}, "highest_hop": 7, "migration_barrier_eV": {"r²SCAN": 2.54, "PBEsol": 2.45, "RPBE": 2.31}}}], "result": {"in the perfect crystal": {"carried_in_r²SCAN_by": "O as an interstitial", "activation_energy_eV": {"r²SCAN": 0.02, "PBEsol": 0.07, "RPBE": 0.1}}, "along [1-10]": {"carried_in_r²SCAN_by": "O as an interstitial", "activation_energy_eV": {"r²SCAN": 0.66, "PBEsol": 0.65, "RPBE": 0.57}}, "along [33-2]": {"carried_in_r²SCAN_by": "O as an interstitial", "activation_energy_eV": {"r²SCAN": 2.54, "PBEsol": 2.45, "RPBE": 2.31}}, "segregation_energy_eV_negative_if_bound": {"r²SCAN": -2.5, "PBEsol": -2.4, "RPBE": -2.26}, "easiest_top_over_the_lowest_state_in_the_perfect_crystal_eV": {"r²SCAN": -1.83, "PBEsol": -1.75, "RPBE": -1.69}, "easiest_direction_less_the_perfect_crystal_eV": {"r²SCAN": 0.64, "PBEsol": 0.58, "RPBE": 0.47}, "agreement": "The methods agree on the sign. In r²SCAN, PBEsol and RPBE the activation energy is higher along the boundary. They span 0.17 eV, or 27% of the largest.", "with_the_segregation_energy_counted": {"about": "That difference plus the segregation energy is the change in the activation energy of the flux of O, while it's dilute and in equilibrium with the perfect crystal. A strongly bound one soon fills its sites, and then gains less.", "easiest_direction_less_the_perfect_crystal_eV": {"r²SCAN": -1.86, "PBEsol": -1.82, "RPBE": -1.79}, "agreement": "The methods agree on the sign. In r²SCAN, PBEsol and RPBE that flux has a lower activation energy along the boundary. They span 0.07 eV, or 4% of the largest."}, "log10_rates": {"about": "The common logarithm of (kT/h) exp(−E/kT), per second, with that activation energy as E. The prefactor is assumed, and entropies and correlation are left out, so it may be off by a few powers of ten.", "at_100_C": {"easiest direction": {"r²SCAN": 4.0, "PBEsol": 4.1, "RPBE": 5.2, "spread": 1.2}, "perfect crystal": {"r²SCAN": 12.6, "PBEsol": 11.9, "RPBE": 11.5, "spread": 1.1}}, "at_400_C": {"easiest direction": {"r²SCAN": 8.2, "PBEsol": 8.3, "RPBE": 8.9, "spread": 0.7}, "perfect crystal": {"r²SCAN": 13.0, "PBEsol": 12.6, "RPBE": 12.4, "spread": 0.6}}}}, "structures": {"of": "O as an interstitial, at the boundary, relaxed in r²SCAN", "cell_A": [[6.6838, 7.3892, 0.0], [-6.6838, 7.3892, 0.0], [0.0, 0.0, 27.1508]], "boundary_at_z_A": 13.58, "symbols": "Mo Mo Mo Mo Mo Mo Mo Mo Mo Mo Mo Mo Mo Mo Mo Mo Mo Mo Mo Mo Mo Mo Mo Mo Mo Mo Mo Mo Mo Mo Mo Mo Mo Mo Mo Mo Mo Mo Mo Mo Mo Mo Mo Mo Mo Mo Mo Mo Mo Mo Mo Mo Mo Mo Mo Mo Mo Mo Mo Mo Mo Mo Mo Mo Mo Mo Mo Mo Mo Mo Mo Mo Mo Mo Mo Mo Mo Mo Mo Mo Mo Mo Mo Mo Mo Mo Mo Mo Mo Mo Mo Mo Mo Mo Mo Mo Mo Mo Mo Mo Mo Mo Mo Mo Mo Mo Mo Mo Mo Mo Mo Mo Mo Mo Mo Mo Mo Mo Mo Mo Mo Mo Mo Mo Mo Mo Mo Mo Mo Mo Mo Mo Mo Mo Mo Mo Mo Mo Mo Mo Mo Mo Mo Mo Mo Mo Mo Mo Mo Mo Mo Mo Mo Mo Mo Mo Mo Mo Mo Mo Mo Mo Mo Mo Mo Mo Mo Mo O", "lowest_form_A": [[-1.11, 7.18, 0.16], [-1.11, 4.39, 0.2], [3.34, 1.75, 0.41], [1.11, 6.43, 1.46], [1.11, 3.72, 1.67], [1.11, 1.04, 25.18], [1.11, 3.63, 25.9], [1.11, 6.36, 26.04], [-3.34, 14.56, 0.16], [-3.34, 11.78, 0.2], [1.11, 9.14, 0.41], [-1.11, 13.82, 1.46], [-1.11, 11.11, 1.67], [-1.11, 8.43, 25.18], [-1.11, 11.02, 25.9], [-1.11, 13.75, 26.04], [1.11, 14.56, 0.16], [1.11, 11.78, 0.2], [5.57, 9.14, 0.41], [3.34, 13.82, 1.46], [3.34, 11.11, 1.67], [3.34, 8.43, 25.18], [3.34, 11.02, 25.9], [3.34, 13.75, 26.04], [1.11, 1.13, 2.28], [-1.12, 5.72, 2.75], [3.34, 3.07, 3.08], [3.34, 0.4, 3.66], [1.11, 5.05, 4.14], [1.12, 2.41, 4.57], [-1.11, 7.09, 5.07], [-1.12, 4.4, 5.54], [3.34, 1.74, 6.0], [1.12, 6.43, 6.48], [1.12, 3.74, 6.96], [1.11, 1.05, 7.44], [-1.11, 5.74, 7.92], [3.34, 3.07, 8.38], [3.34, 0.39, 8.85], [1.12, 5.07, 9.35], [1.11, 2.43, 9.79], [-1.11, 7.09, 10.23], [-1.11, 4.41, 10.83], [3.34, 1.76, 11.17], [1.14, 6.36, 11.6], [1.12, 3.75, 12.27], [1.1, 1.06, 12.47], [3.32, 0.31, 13.76], [3.35, 3.03, 13.73], [-1.1, 5.81, 13.18], [1.11, 1.0, 15.06], [1.19, 3.72, 15.21], [1.13, 6.3, 15.92], [3.35, 1.71, 16.34], [-1.08, 4.36, 16.67], [-1.1, 7.04, 17.3], [1.12, 2.38, 17.73], [1.12, 5.01, 18.17], [3.34, 0.33, 18.67], [3.34, 3.01, 19.14], [-1.11, 5.66, 19.59], [1.12, 0.98, 20.06], [1.12, 3.66, 20.56], [1.12, 6.35, 21.04], [3.34, 1.66, 21.52], [-1.11, 4.32, 21.98], [-1.11, 7.0, 22.43], [1.12, 2.33, 22.94], [1.11, 4.95, 23.39], [3.34, 0.32, 23.84], [3.34, 2.98, 24.47], [-1.11, 5.63, 24.77], [-1.11, 8.52, 2.28], [-3.34, 13.11, 2.75], [1.11, 10.46, 3.08], [1.11, 7.79, 3.66], [-1.11, 12.44, 4.14], [-1.11, 9.8, 4.57], [-3.34, 14.48, 5.07], [-3.34, 11.79, 5.54], [1.11, 9.12, 6.0], [-1.11, 13.82, 6.48], [-1.11, 11.13, 6.96], [-1.12, 8.44, 7.43], [-3.34, 13.13, 7.92], [1.12, 10.46, 8.38], [1.12, 7.78, 8.84], [-1.11, 12.46, 9.36], [-1.11, 9.82, 9.78], [-3.33, 14.47, 10.26], [-3.33, 11.79, 10.84], [1.11, 9.13, 11.18], [-1.11, 13.73, 11.63], [-1.12, 11.15, 12.27], [-1.11, 8.46, 12.46], [1.13, 7.61, 13.77], [1.1, 10.39, 13.75], [-3.36, 13.05, 13.58], [-1.11, 8.36, 15.06], [-1.11, 11.1, 15.21], [-1.1, 13.68, 15.89], [1.08, 9.07, 16.35], [-3.32, 11.74, 16.64], [-3.34, 14.4, 17.26], [-1.11, 9.77, 17.73], [-1.11, 12.41, 18.16], [1.12, 7.72, 18.69], [1.12, 10.4, 19.13], [-3.33, 13.06, 19.58], [-1.11, 8.37, 20.08], [-1.11, 11.06, 20.55], [-1.11, 13.74, 21.03], [1.12, 9.05, 21.53], [-3.34, 11.71, 21.97], [-3.34, 14.39, 22.43], [-1.11, 9.72, 22.94], [-1.12, 12.34, 23.39], [1.11, 7.71, 23.84], [1.12, 10.38, 24.48], [-3.34, 13.02, 24.77], [3.34, 8.52, 2.28], [1.11, 13.11, 2.75], [5.57, 10.46, 3.09], [5.57, 7.79, 3.66], [3.34, 12.44, 4.14], [3.34, 9.8, 4.57], [1.11, 14.48, 5.07], [1.11, 11.79, 5.54], [5.57, 9.12, 6.0], [3.34, 13.82, 6.48], [3.34, 11.13, 6.96], [3.34, 8.44, 7.44], [1.11, 13.13, 7.93], [5.57, 10.46, 8.38], [5.57, 7.78, 8.85], [3.34, 12.46, 9.35], [3.34, 9.82, 9.79], [1.11, 14.47, 10.27], [1.11, 11.79, 10.85], [5.57, 9.16, 11.2], [3.33, 13.74, 11.64], [3.31, 11.12, 12.22], [3.35, 8.44, 12.48], [5.58, 7.64, 13.76], [5.57, 10.46, 13.75], [1.13, 13.04, 13.62], [3.34, 8.35, 15.06], [3.2, 10.98, 15.26], [3.39, 13.68, 15.87], [5.58, 9.09, 16.34], [1.11, 11.74, 16.64], [1.14, 14.4, 17.24], [3.35, 9.76, 17.73], [3.34, 12.4, 18.16], [5.58, 7.72, 18.68], [5.58, 10.39, 19.14], [1.12, 13.06, 19.58], [3.35, 8.37, 20.07], [3.34, 11.06, 20.55], [3.34, 13.74, 21.03], [5.57, 9.05, 21.52], [1.12, 11.71, 21.97], [1.12, 14.39, 22.43], [3.34, 9.72, 22.94], [3.34, 12.34, 23.39], [5.57, 7.71, 23.84], [5.57, 10.37, 24.47], [1.12, 13.02, 24.77], [-1.92, 4.86, 14.84]], "top_of_the_easiest_route_A": [[-1.11, 7.18, 0.16], [-1.11, 4.39, 0.2], [3.34, 1.75, 0.41], [1.11, 6.43, 1.46], [1.11, 3.72, 1.67], [1.11, 1.04, 25.18], [1.11, 3.63, 25.9], [1.11, 6.36, 26.04], [-3.34, 14.56, 0.16], [-3.34, 11.78, 0.2], [1.11, 9.14, 0.41], [-1.11, 13.82, 1.46], [-1.11, 11.11, 1.67], [-1.11, 8.43, 25.18], [-1.11, 11.02, 25.9], [-1.11, 13.75, 26.04], [1.11, 14.56, 0.16], [1.11, 11.78, 0.2], [5.57, 9.14, 0.41], [3.34, 13.82, 1.46], [3.34, 11.11, 1.67], [3.34, 8.43, 25.18], [3.34, 11.02, 25.9], [3.34, 13.75, 26.04], [1.11, 1.14, 2.28], [-1.12, 5.73, 2.75], [3.34, 3.09, 3.08], [3.34, 0.42, 3.65], [1.11, 5.07, 4.14], [1.11, 2.43, 4.56], [-1.12, 7.12, 5.06], [-1.12, 4.43, 5.54], [3.33, 1.78, 5.97], [1.11, 6.46, 6.48], [1.11, 3.77, 6.97], [1.1, 1.1, 7.43], [-1.12, 5.78, 7.9], [3.33, 3.12, 8.38], [3.33, 0.47, 8.78], [1.1, 5.11, 9.36], [1.1, 2.48, 9.81], [-1.11, 7.15, 10.19], [-1.1, 4.44, 10.85], [3.33, 1.81, 11.19], [1.11, 6.38, 11.59], [1.11, 3.78, 12.34], [1.12, 1.03, 12.45], [3.38, 0.13, 13.75], [3.34, 2.96, 13.8], [-1.04, 5.6, 14.3], [1.16, 0.93, 15.03], [1.16, 3.63, 15.27], [1.17, 6.25, 15.88], [3.36, 1.64, 16.35], [-1.09, 4.3, 16.7], [-1.09, 6.97, 17.27], [1.13, 2.31, 17.74], [1.13, 4.96, 18.17], [3.35, 0.28, 18.69], [3.35, 2.96, 19.15], [-1.1, 5.63, 19.6], [1.12, 0.94, 20.08], [1.12, 3.63, 20.56], [1.12, 6.32, 21.04], [3.35, 1.63, 21.53], [-1.11, 4.3, 21.98], [-1.11, 6.98, 22.44], [1.12, 2.31, 22.95], [1.12, 4.93, 23.39], [3.34, 0.3, 23.84], [3.34, 2.97, 24.48], [-1.11, 5.62, 24.77], [-1.12, 8.53, 2.28], [-3.35, 13.12, 2.75], [1.11, 10.48, 3.08], [1.11, 7.81, 3.65], [-1.12, 12.46, 4.14], [-1.12, 9.82, 4.56], [-3.35, 14.5, 5.07], [-3.35, 11.82, 5.54], [1.11, 9.15, 5.99], [-1.12, 13.85, 6.48], [-1.12, 11.16, 6.96], [-1.12, 8.49, 7.42], [-3.35, 13.17, 7.93], [1.11, 10.5, 8.38], [1.11, 7.83, 8.83], [-1.13, 12.5, 9.35], [-1.12, 9.88, 9.79], [-3.36, 14.5, 10.26], [-3.35, 11.83, 10.9], [1.1, 9.18, 11.18], [-1.13, 13.76, 11.6], [-1.11, 11.18, 12.32], [-1.1, 8.46, 12.45], [1.13, 7.63, 13.74], [1.12, 10.4, 13.79], [-3.33, 13.0, 14.01], [-1.11, 8.32, 15.05], [-1.12, 11.03, 15.26], [-1.1, 13.64, 15.86], [1.12, 9.04, 16.35], [-3.32, 11.67, 16.69], [-3.33, 14.36, 17.25], [-1.1, 9.7, 17.74], [-1.11, 12.35, 18.16], [1.13, 7.67, 18.67], [1.12, 10.35, 19.15], [-3.33, 13.02, 19.59], [-1.11, 8.33, 20.08], [-1.11, 11.02, 20.56], [-1.11, 13.71, 21.04], [1.12, 9.02, 21.52], [-3.34, 11.69, 21.98], [-3.34, 14.37, 22.44], [-1.11, 9.7, 22.95], [-1.11, 12.32, 23.39], [1.12, 7.69, 23.84], [1.12, 10.36, 24.48], [-3.34, 13.01, 24.77], [3.34, 8.53, 2.28], [1.11, 13.12, 2.75], [5.57, 10.48, 3.08], [5.57, 7.81, 3.65], [3.34, 12.46, 4.14], [3.34, 9.82, 4.57], [1.11, 14.5, 5.06], [1.1, 11.82, 5.54], [5.56, 9.15, 5.99], [3.33, 13.86, 6.46], [3.34, 11.16, 6.96], [3.34, 8.48, 7.44], [1.1, 13.16, 7.91], [5.56, 10.51, 8.39], [5.56, 7.83, 8.84], [3.33, 12.5, 9.3], [3.33, 9.87, 9.81], [1.08, 14.51, 10.2], [1.11, 11.83, 10.87], [5.56, 9.2, 11.19], [3.31, 13.89, 11.42], [3.26, 11.19, 12.28], [3.34, 8.44, 12.47], [5.57, 7.62, 13.73], [5.61, 10.31, 13.84], [1.04, 13.04, 14.15], [3.35, 8.34, 15.06], [3.34, 11.03, 15.29], [3.33, 13.64, 15.96], [5.59, 9.04, 16.35], [1.12, 11.68, 16.69], [1.12, 14.36, 17.26], [3.36, 9.71, 17.74], [3.35, 12.34, 18.19], [5.58, 7.66, 18.67], [5.58, 10.35, 19.15], [1.12, 13.02, 19.6], [3.35, 8.33, 20.08], [3.35, 11.02, 20.57], [3.35, 13.71, 21.04], [5.58, 9.02, 21.52], [1.12, 11.69, 21.98], [1.12, 14.36, 22.44], [3.35, 9.7, 22.94], [3.34, 12.32, 23.39], [5.57, 7.69, 23.84], [5.57, 10.36, 24.48], [1.12, 13.01, 24.77], [-2.56, 5.58, 12.98]]}, "notes_on_the_results": {"doubts": ["For O as an interstitial, in the perfect crystal: its path is nearly flat, and in r²SCAN, PBEsol and RPBE the point that the search took for its top lies under its lowest form, so the energies count from that point, and the barrier is the size of their difference."]}, "run_times": ["search for forms and paths on the learned potential PET-MAD, 35 runs (128 to 169 atoms): 3 to 3,292 s each on 8 vCPUs (AMD EPYC, AMD EPYC 9755, Intel Xeon).", "search for forms and paths on the learned potential PET-MAD, 3 runs (169 atoms): 69 to 4,830 s each on 16 vCPUs (AMD EPYC 9755, Intel Xeon).", "r²SCAN relaxations of forms, paths and saddles in the DFT code, 47 runs (168 to 169 atoms): 23 to 7,119 s each on 16 vCPUs (AMD EPYC, Intel Xeon).", "r²SCAN single point, with a search for lower electronic states, in the DFT code, 21 runs (128 to 169 atoms): 33 to 64 s each on one H100.", "PBEsol stresses of the perfect crystal, for its lattice, in the DFT code (1 atoms): 5 s on 16 vCPUs (AMD EPYC).", "PBEsol single point, with a search for lower electronic states, in the DFT code, 7 runs (129 to 169 atoms): 32 to 43 s each on one H100.", "RPBE stresses of the perfect crystal, for its lattice, in the DFT code (1 atoms): 4 s on 16 vCPUs (AMD EPYC).", "RPBE single point, with a search for lower electronic states, in the DFT code, 6 runs (129 to 169 atoms): 20 to 42 s each on one H100.", "r²SCAN relaxations of forms, paths and saddles in the DFT code, 83 runs (169 atoms): 1 to 109 s each on one H100.", "force constants on the learned potential PET-MAD, from which DFT's optimiser starts, 45 runs (169 atoms): 37 to 99 s each on 8 vCPUs (AMD EPYC, AMD EPYC 9755).", "r²SCAN single point, with a search for lower electronic states, in the DFT code, 2 runs (128 to 168 atoms): 411 to 2,801 s each on 16 vCPUs (Intel Xeon, Intel Xeon 6975P-C).", "PBEsol single point, with a search for lower electronic states, in the DFT code, 3 runs (128 to 168 atoms): 219 to 1,392 s each on 16 vCPUs (AMD EPYC, Intel Xeon).", "RPBE single point, with a search for lower electronic states, in the DFT code, 4 runs (128 to 168 atoms): 174 to 1,068 s each on 16 vCPUs (AMD EPYC, Intel Xeon).", "r²SCAN relaxations of forms, paths and saddles in the DFT code, 4 runs (128 to 129 atoms): 801 to 2,592 s each on 8 vCPUs (AMD EPYC 9755, Intel Xeon)."]}